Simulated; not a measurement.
{"formula": "Ba8Hf3Sb4O24", "space_group": "I4/mmm", "property": "elastic stiffness", "method": {"name": "r²SCAN, from the stresses under strains of about 1% with the atoms relaxed, at 0 K", "program": "dft", "known_error": "In our tests of r²SCAN on semiconductors and insulators without moments, the bulk modulus was typically 6% from the measured one (167 crystals), and the shear modulus 4%, mostly too high (57)."}, "notes": ["The constants are the independent ones, in Voigt's notation, with x along a and y in the plane of a and b.", "The first three moduli are a polycrystal's, as Hill's means of Reuss's and Voigt's bounds, and they give the sound speeds and the Debye temperature. The hydrostatic bulk modulus is a single crystal's, in the limit of zero pressure. The minimum conductivity is Cahill's estimate of what vibrations alone would carry in the same solid fully disordered, at high temperature, and isn't the crystal's.", "An elastically stable crystal can still have unstable vibrations.", "The values leave out spin–orbit coupling.", "The remaining notes are on the crystal's structure and ground state.", "The gap in r²SCAN is typically 20 to 30% too narrow, by our tests."], "structure": {"cell": {"a": 8.256, "c": 16.635}, "sites": [["Ba", "16m", 0.2336, 0.2336, 0.3816], ["Hf", "2a", 0, 0, 0], ["Hf", "4d", 0, 0.5, 0.25], ["Sb", "4c", 0, 0.5, 0], ["Sb", "4e", 0, 0, 0.2424], ["O", "4e", 0, 0, 0.1247], ["O", "4e", 0, 0, 0.3575], ["O", "8g", 0, 0.5, 0.1243], ["O", "8i", 0.2518, 0, 0], ["O", "8j", 0.2298, 0.5, 0], ["O", "16n", 0, 0.2468, 0.2436]], "relaxed_in": "r²SCAN", "starting_structure": "a guess, made by putting other elements into another crystal's structure, and relaxing or resizing it with learned potentials"}, "values": {"bulk_modulus_GPa": 141, "shear_modulus_GPa": 89.0, "young_modulus_GPa": 220, "poisson_ratio": 0.24, "elastically_stable": true, "elastic_constants_GPa": {"C11": 266, "C12": 79.1, "C13": 79.8, "C33": 257, "C44": 86.7, "C66": 88.2}, "density_g_per_cm3": 7.34, "hydrostatic_bulk_modulus_GPa": 141, "bulk_modulus_bounds_GPa": [141, 141], "shear_modulus_bounds_GPa": [89.0, 89.0], "universal_anisotropy_index": 0.0, "bulk_over_shear_modulus": 1.58, "young_moduli_along_x_y_z_GPa": [229, 229, 220], "linear_compressibilities_along_x_y_z_per_TPa": [2.33, 2.33, 2.45], "longitudinal_sound_speed_km_per_s": 5.94, "transverse_sound_speed_km_per_s": 3.48, "mean_sound_speed_km_per_s": 3.86, "debye_temperature_K": 471, "minimum_lattice_thermal_conductivity_W_per_m_K": 1.2}, "ground_state": {"method": "r²SCAN", "program": "dft", "energy_above_hull_meV_per_atom": 0, "magnetic_order": "none"}, "run_times": {"this_property": ["r²SCAN relaxation in a fixed cell for the elastic constants, 5 runs (39 atoms, 32 k-points): from 10 s (2 steps) to 33 s (5 steps) on 16 vCPUs, summing to 2.0 min."]}}